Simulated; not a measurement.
{"series": "Single impacts of an atom at 25 eV on bare Cu(111), along the normal, aimed at a point 0.1 Å from the highest Cu atom", "what_changes": "the projectile", "about": "These values are gathered from the members' own records, and the series may have further members that aren't given here. A pair of members is compared in the methods that have both. The methods disagree on it if two put it in opposite orders, each by more than any stated margin, and it's otherwise too close to tell if one is within that margin. Signs are counted likewise. A percentage is null where the mean size is within the margin. Agreement between methods doesn't show that they're right.", "quantities": [{"quantity": "the share of its energy that the projectile takes away, in %", "methods_and_checks": [{"for": ["H", "O", "F", "Cl"], "about": "Each value is from one trajectory of a neutral atom into a slab at rest, by Born–Oppenheimer dynamics in VASP in the functional that is named. It hasn't been checked against measurements. The periodic cells are small, which can change what leaves and the damage. Such cells were tested against much larger ones with Ar, on a learned potential. Where either cell lost an atom off its top, both lost as many in about 70%. The counts of broken bonds differed by 28% of their mean. Bonds are judged by distance."}, {"for": ["Ne", "Ar", "Kr", "Xe"], "about": "Each value is from one trajectory of a neutral atom into a slab at rest, by Born–Oppenheimer dynamics in VASP in the functional that is named. In r²SCAN this method passed our check against measured scattering and trapping of noble gases on Pt and W, which doesn't test damage or sputtering. The periodic cells are small, which can change what leaves and the damage. Such cells were tested against much larger ones with Ar, on a learned potential. Where either cell lost an atom off its top, both lost as many in about 70%. The counts of broken bonds differed by 28% of their mean. Bonds are judged by distance."}], "members": [{"member": "H", "note": "In r²SCAN: The H is reflected, and keeps 23.61 eV (94.4% of its energy). Nothing else leaves within 82 fs. No bond is left broken or new. The share leaves out the H's loss to the metal's electrons, which may well be the larger. Its own record lists a doubt.", "r²SCAN": 94.4}, {"member": "O", "note": "In r²SCAN: The O is reflected, and keeps 9.02 eV (36.1% of its energy). Nothing else leaves within 172 fs. No bond is left broken or new. Its own record lists a doubt.", "r²SCAN": 36.1}, {"member": "F", "note": "In r²SCAN: The F is reflected, and keeps 6.50 eV (26.0% of its energy). Nothing else leaves within 611 fs. No bond is left broken or new. Its own record lists a doubt.", "r²SCAN": 26.0}, {"member": "Ne", "note": "In r²SCAN: The Ne is reflected, and keeps 8.31 eV (33.2% of its energy). Nothing else leaves within 533 fs. No bond is left broken or new. Its own record lists a doubt.", "r²SCAN": 33.2}, {"member": "Cl", "note": "In r²SCAN: The Cl is reflected, but lacks 0.55 eV along the normal to get away, and so would fall back and probably bond, which wasn't followed. Nothing else leaves within 529 fs. No bond is left broken or new. Its own record lists a doubt.", "r²SCAN": 0.0}, {"member": "Ar", "note": "In r²SCAN: The Ar is reflected, and keeps 3.28 eV (13.1% of its energy). Nothing else leaves within 538 fs. No bond is left broken or new. Its own record lists a doubt.", "r²SCAN": 13.1}, {"member": "Kr", "note": "In r²SCAN: The Kr is reflected, and keeps 0.55 eV (2.2% of its energy). Nothing else leaves within 602 fs. No bond is left broken or new. Its own record lists a doubt.", "r²SCAN": 2.2}, {"member": "Xe", "note": "In r²SCAN: The Xe is reflected, and keeps 1.88 eV (7.5% of its energy). Nothing else leaves within 616 fs. No bond is left broken or new.", "r²SCAN": 7.5}]}, {"quantity": "the projectile's greatest depth beneath the host's highest atom, in Å", "methods_and_checks": [{"for": ["H", "O", "F", "Cl"], "about": "Each value is from one trajectory of a neutral atom into a slab at rest, by Born–Oppenheimer dynamics in VASP in the functional that is named. It hasn't been checked against measurements."}, {"for": ["Ne", "Ar", "Kr", "Xe"], "about": "Each value is from one trajectory of a neutral atom into a slab at rest, by Born–Oppenheimer dynamics in VASP in the functional that is named. In r²SCAN this method passed our check against measured scattering and trapping of noble gases on Pt and W, which doesn't test damage or sputtering."}], "members": [{"member": "H", "note": "Its own record lists a doubt.", "r²SCAN": -0.66}, {"member": "O", "note": "Its own record lists a doubt.", "r²SCAN": -1.01}, {"member": "F", "note": "Its own record lists a doubt.", "r²SCAN": -1.01}, {"member": "Ne", "note": "Its own record lists a doubt.", "r²SCAN": -1.03}, {"member": "Cl", "note": "Its own record lists a doubt.", "r²SCAN": -1.19}, {"member": "Ar", "note": "Its own record lists a doubt.", "r²SCAN": -1.22}, {"member": "Kr", "note": "Its own record lists a doubt.", "r²SCAN": -1.14}, {"member": "Xe", "r²SCAN": -0.64}]}, {"quantity": "the greatest kinetic energy of any of the slab's atoms, in eV", "methods_and_checks": [{"for": ["H", "O", "F", "Cl"], "about": "Each value is from one trajectory of a neutral atom into a slab at rest, by Born–Oppenheimer dynamics in VASP in the functional that is named. It hasn't been checked against measurements."}, {"for": ["Ne", "Ar", "Kr", "Xe"], "about": "Each value is from one trajectory of a neutral atom into a slab at rest, by Born–Oppenheimer dynamics in VASP in the functional that is named. In r²SCAN this method passed our check against measured scattering and trapping of noble gases on Pt and W, which doesn't test damage or sputtering."}], "members": [{"member": "H", "note": "Its own record lists a doubt.", "r²SCAN": 1.52}, {"member": "O", "note": "Its own record lists a doubt.", "r²SCAN": 16.33}, {"member": "F", "note": "Its own record lists a doubt.", "r²SCAN": 18.31}, {"member": "Ne", "note": "Its own record lists a doubt.", "r²SCAN": 15.44}, {"member": "Cl", "note": "Its own record lists a doubt.", "r²SCAN": 22.48}, {"member": "Ar", "note": "Its own record lists a doubt.", "r²SCAN": 18.47}, {"member": "Kr", "note": "Its own record lists a doubt.", "r²SCAN": 17.06}, {"member": "Xe", "r²SCAN": 14.18}]}, {"quantity": "the potential energy at the step with the greatest force on the projectile, in eV", "methods_and_checks": ["Single points in VASP on structures from one r²SCAN trajectory for each member, counted from the slab at rest and the projectile far away. All the methods share those structures, and what an impact leaves is partly chance, so their agreement doesn't make a jump between members a trend. No such energy has been checked against a measurement."], "members": [{"member": "H", "note": "Its own record lists a doubt.", "r²SCAN": 24.31, "r²SCAN+rVV10": 24.28, "PBEsol": 24.28, "RPBE": 24.82}, {"member": "O", "note": "Its own record lists a doubt.", "r²SCAN": 19.91, "r²SCAN+rVV10": 19.8, "PBEsol": 18.81, "RPBE": 20.43}, {"member": "F", "note": "Its own record lists a doubt.", "r²SCAN": 18.71, "r²SCAN+rVV10": 18.6, "PBEsol": 17.82, "RPBE": 19.42}, {"member": "Ne", "note": "Its own record lists a doubt.", "r²SCAN": 19.23, "r²SCAN+rVV10": 19.11, "PBEsol": 18.68, "RPBE": 20.14}, {"member": "Cl", "note": "Its own record lists a doubt.", "r²SCAN": 15.81, "r²SCAN+rVV10": 15.61, "PBEsol": 15.18, "RPBE": 16.79}, {"member": "Ar", "note": "Its own record lists a doubt.", "r²SCAN": 16.06, "r²SCAN+rVV10": 15.86, "PBEsol": 15.45, "RPBE": 16.99}, {"member": "Kr", "note": "Its own record lists a doubt.", "r²SCAN": 12.21, "r²SCAN+rVV10": 11.96, "PBEsol": 11.65, "RPBE": 13.23}, {"member": "Xe", "r²SCAN": 9.54, "r²SCAN+rVV10": 9.22, "PBEsol": 8.92, "RPBE": 10.57}], "agreement": {"margin": 0.2, "all methods": {"on_each_member's_sign": {"agree": 8, "disagree": 0}, "on_each_pair's_order": {"agree": 26, "disagree": 0, "too_close_to_tell": 2}}, "r²SCAN+rVV10 against r²SCAN": {"on_each_member's_sign": {"agree": 8, "disagree": 0}, "on_each_pair's_order": {"agree": 28, "disagree": 0}, "mean_difference": -0.167, "mean_absolute_difference_as_percent_of_the_mean_size": 1.0, "mean_absolute_difference_in_changes_between_members_as_percent_of_their_mean_size": 2.0}, "PBEsol against r²SCAN": {"on_each_member's_sign": {"agree": 8, "disagree": 0}, "on_each_pair's_order": {"agree": 27, "disagree": 0, "too_close_to_tell": 1}, "mean_difference": -0.624, "mean_absolute_difference_as_percent_of_the_mean_size": 3.7, "mean_absolute_difference_in_changes_between_members_as_percent_of_their_mean_size": 6.1}, "RPBE against r²SCAN": {"on_each_member's_sign": {"agree": 8, "disagree": 0}, "on_each_pair's_order": {"agree": 27, "disagree": 0, "too_close_to_tell": 1}, "mean_difference": 0.826, "mean_absolute_difference_as_percent_of_the_mean_size": 4.9, "mean_absolute_difference_in_changes_between_members_as_percent_of_their_mean_size": 4.5}}}]}